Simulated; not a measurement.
{"series": "The slip by 1/6[1 1 -2] on (1 1 1), in the glide set in zinc-blende GaSb, by normal strain", "what_changes": "the normal strain", "about": "These values are gathered from the members' own records, and the series may have further members that aren't given here. A pair of members is compared in the methods that have both. The methods disagree on it if two put it in opposite orders, each by more than any stated margin, and it's otherwise too close to tell if one is within that margin. Signs are counted likewise. A percentage is null where the mean size is within the margin. Agreement between methods doesn't show that they're right.", "quantities": [{"quantity": "the highest energy on the straight path, in mJ/m²", "methods_and_checks": [{"for": ["−3% of normal strain", "+3% of normal strain"], "about": "r²SCAN relaxed a member in the DFT code, with plane waves and PAW, and any other functional is a single point on that structure, scaled to its own volume but for HSE06 and TASK. The strain lies along the normal, with the plane's lattice held. Every functional's energy is at r²SCAN's constant normal stress, and counts the work done against that, which is most of the strain's effect, so their agreement on it says little. The energy of slip hasn't been checked against measurements. The effect of strain or of carriers hasn't been checked against measurements."}, {"for": ["none"], "about": "r²SCAN relaxed a member in the DFT code, with plane waves and PAW, and any other functional is a single point on that structure, scaled to its own volume but for HSE06 and TASK. The energy of slip hasn't been checked against measurements."}], "members": [{"member": "−3% of normal strain", "note": "In HSE06 the DFT code warned of gap_may_close. That is a numerical caution on a cell with little or no gap, and not a finding.", "r2SCAN": 1234.0, "HSE06": 1257.0, "PBEsol": 1183.0, "LDA": 1238.0}, {"member": "none", "note": "In HSE06 the DFT code warned of gap_may_close. That is a numerical caution on a cell with little or no gap, and not a finding.", "r2SCAN": 1115.0, "HSE06": 1137.0, "PBEsol": 1056.0, "LDA": 1111.0}, {"member": "+3% of normal strain", "r2SCAN": 999.0, "HSE06": 1030.0, "PBEsol": 920.0, "LDA": 977.0}], "agreement": {"margin": 5.0, "all methods": {"on_each_member's_sign": {"agree": 3, "disagree": 0}, "on_each_pair's_order": {"agree": 3, "disagree": 0}}, "HSE06 against r2SCAN": {"on_each_member's_sign": {"agree": 3, "disagree": 0}, "on_each_pair's_order": {"agree": 3, "disagree": 0}, "mean_difference": 25.3, "mean_absolute_difference_as_percent_of_the_mean_size": 2.3, "mean_absolute_difference_in_changes_between_members_as_percent_of_their_mean_size": 3.8}, "PBEsol against r2SCAN": {"on_each_member's_sign": {"agree": 3, "disagree": 0}, "on_each_pair's_order": {"agree": 3, "disagree": 0}, "mean_difference": -63.0, "mean_absolute_difference_as_percent_of_the_mean_size": 5.6, "mean_absolute_difference_in_changes_between_members_as_percent_of_their_mean_size": 11.9}, "LDA against r2SCAN": {"on_each_member's_sign": {"agree": 3, "disagree": 0}, "on_each_pair's_order": {"agree": 3, "disagree": 0}, "mean_difference": -7.33, "mean_absolute_difference_as_percent_of_the_mean_size": 0.9, "mean_absolute_difference_in_changes_between_members_as_percent_of_their_mean_size": 11.1}}}]}